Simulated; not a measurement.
{"property": "nucleation of a metal on a surface: a small cluster, flat against heaped", "metal": "Ir", "atoms": 6, "substrate": "Rh(111)", "series": ["Ir clusters on Rh(111), by the number of atoms", "Clusters of 6 atoms on Rh(111), by the metal", "Clusters of 6 Ir atoms, by the substrate"], "slab": "The slab was cut from the bulk crystal, and its lowest 32 atoms are held. Its cell has 64 atoms.", "method": "Plane-wave PAW DFT, with a dipole correction, a 3×3 k-mesh and 0.15 eV of Gaussian smearing, from which the energies are extrapolated to none. PBEsol (cutoff 420 eV) chose the structures. r²SCAN+rVV10 (570 eV) and RPBE (420 eV) relaxed those again wherever they give a value, with no wider search. Each of these has its own lattice constant. In the DFT code each final energy had a search for lower electronic states with collinear spins, which doesn't try every magnetic order. There is no spin–orbit, zero-point or thermal term, and no vibrations were calculated. The free atom is in each method's lowest state, which needn't be the real atom's.", "search": "The learned potentials PET-MAD-S v1.6.0 and PET-OMat-S v1.0.0 (with D3) relaxed 200 random, grown and altered starts, and any that split or came within 4.3 Å of its periodic image was dropped. PBEsol at 420 eV on a 2×2 k-mesh shifted off Γ began to relax 17 of their low structures, and went on with 4, of which 4 had the full settings. A potential also chose some of the relaxations' steps, but every structure here ends on DFT's own forces (at most 0.06 eV/Å, or 0.08 in the other relaxed methods).", "definitions": "A cluster is heaped if an atom sits on top of others, or stands over 1.2 Å above one and clearly further from the slab, so an upright one counts. Any other is called flat, and can be tilted, puckered or even three-dimensional. Either may be a saddle. One under which a bond of the slab has parted counts apart, as reacted. Reactions, alloying and defects weren't searched for. But for their difference, the energies are of the lower of flat and heaped, and a positive binding is a gain.", "known_errors": "This method missed our own marks against measurements. In r²SCAN+rVV10, dimers' binding on metals had a median error of 47% (0.09 eV; always guessing the measured median gives 34%), too strong in 6 of 14, with the right sign in 10 of 11 changes over 0.1 eV. Lone atoms' binding, nearly all on metals, had a median error of 26% (0.53 eV; always guessing the measured median gives 15%), too strong in 21 of 26, with the right sign in 48 of 62 changes over 0.1 eV. Whether the flat cluster of six is the lower gave the observed wetting in 50 of 59 pairs, and wrongly said 'wets' in 9 and 'does not wet' in 0, while guessing that metals alone are wetted gets 50. No nitride, silica or passivated face was among these. A search of twice the effort from another seed, on 25 random pairs of this sort, ended over 0.1 eV lower for 8 of 129 structures and as much higher for 1 (by at most 1.2 eV, or 11% of that one's binding against free atoms). It found 6 forms that the first hadn't, and missed 3. With a denser mesh (and a metal one layer thicker) or a wider sheet, the binding per atom of 12 clusters of four against free atoms moved by at most 0.09 eV (2%). Heaped less flat moved by at most 0.11 eV (10% of its mean size), but for one case whose new search missed the lowest heap, by 2.0 eV.", "doubts": ["Some of these results are doubtful; see the notes after them."], "energies_eV": {"heaped less flat, for the whole cluster (positive if flat is lower)": {"PBEsol": 1.11, "r²SCAN+rVV10": 1.0, "RPBE": 0.95}, "binding per atom, against lone adatoms": {"PBEsol": 1.32, "r²SCAN+rVV10": 1.21, "RPBE": 1.08}, "binding of the last atom, against a lone adatom": {"PBEsol": 2.1, "r²SCAN+rVV10": 1.97, "RPBE": 1.79}, "energy per atom over the bulk metal": {"PBEsol": 1.2, "r²SCAN+rVV10": 1.21, "RPBE": 1.01}, "binding per atom, against free atoms": {"PBEsol": 7.18, "r²SCAN+rVV10": 6.36, "RPBE": 5.52}, "binding against two clusters, of 4 and 2 atoms": {"PBEsol": 2.8, "r²SCAN+rVV10": 2.66, "RPBE": 2.38}, "binding against two clusters, of 3 and 3 atoms": {"PBEsol": 2.8, "r²SCAN+rVV10": 2.83, "RPBE": 2.16}}, "agreement_on_the_sign": {"heaped less flat, for the whole cluster (positive if flat is lower)": "all 3 methods agree", "binding per atom, against lone adatoms": "all 3 methods agree"}, "structures_in_PBEsol": {"surface_cell_ang": [[10.69, 0.0], [5.35, 9.26]], "flat": {"shape": "planar", "raised_atoms": 0, "distances_between_neighbours_ang": [2.51, 2.51, 2.51, 2.51, 2.51, 2.51, 2.59, 2.59, 2.59], "each_atom's_nearest_in_the_slab_ang": ["Rh 2.54, Rh 2.54, Rh 2.64", "Rh 2.59, Rh 2.59, Rh 2.61", "Rh 2.59, Rh 2.59, Rh 2.61", "Rh 2.59, Rh 2.59, Rh 2.61", "Rh 2.54, Rh 2.54, Rh 2.64", "Rh 2.54, Rh 2.54, Rh 2.64"], "heights_over_the_clean_slab's_highest_atom_but_H_ang": [2.1, 2.09, 2.09, 2.09, 2.1, 2.1], "largest_move_of_a_slab_atom_but_H_ang": 0.1, "bader_charge_e": -0.37, "atoms'_Hirshfeld_moments_muB": [0.0, 0.0, 0.0, 0.0, 0.0, 0.0], "moment_of_the_cell_muB": 0.0, "work_function_eV": 4.97, "binding_within_the_cluster_lifted_off_and_frozen_eV": 25.92, "binding_of_that_frozen_cluster_to_the_slab_eV": 17.14, "distance_to_its_periodic_image_ang": 5.7, "atoms_from_its_middle_ang": ["Ir -2.51 -1.45 0.01", "Ir -1.30 0.75 -0.01", "Ir 0.00 -1.50 -0.01", "Ir 1.30 0.75 -0.01", "Ir 2.51 -1.45 0.01", "Ir 0.00 2.90 0.01"], "nearest_slab_atoms_ang": ["Rh -1.40 2.36 -2.04", "Rh 1.34 -2.39 -2.04", "Rh -1.34 -2.39 -2.04", "Rh 1.40 2.36 -2.04", "Rh -2.74 0.03 -2.04", "Rh 2.74 0.03 -2.04", "Rh 0.00 0.00 -2.14", "Rh -4.01 -2.31 -1.99", "Rh 0.00 4.63 -1.99", "Rh 4.01 -2.31 -1.99"]}, "heaped": {"shape": "three-dimensional", "raised_atoms": 1, "distances_between_neighbours_ang": [2.45, 2.5, 2.5, 2.51, 2.51, 2.51, 2.51, 2.52, 2.77, 2.77], "each_atom's_nearest_in_the_slab_ang": ["Rh 2.49, Rh 2.66, Rh 2.72", "Rh 2.52, Rh 2.53, Rh 2.53", "Rh 2.49, Rh 2.66, Rh 2.72", "Rh 2.49, Rh 2.49, Rh 2.63", "Rh 3.72", "Rh 2.52, Rh 2.53, Rh 2.53"], "heights_over_the_clean_slab's_highest_atom_but_H_ang": [2.12, 2.02, 2.12, 1.93, 3.54, 2.02], "largest_move_of_a_slab_atom_but_H_ang": 0.16, "bader_charge_e": -0.2, "atoms'_Hirshfeld_moments_muB": [0.0, 0.0, 0.0, 0.0, 0.0, 0.0], "moment_of_the_cell_muB": 0.0, "work_function_eV": 5.06, "binding_within_the_cluster_lifted_off_and_frozen_eV": 25.88, "binding_of_that_frozen_cluster_to_the_slab_eV": 16.07, "distance_to_its_periodic_image_ang": 6.2, "atoms_from_its_middle_ang": ["Ir -0.51 2.31 -0.18", "Ir -2.00 0.30 -0.27", "Ir 1.74 -1.60 -0.18", "Ir 1.56 0.90 -0.36", "Ir -0.04 -0.02 1.25", "Ir -0.74 -1.88 -0.27"], "nearest_slab_atoms_ang": ["Rh 0.53 1.90 -2.40", "Rh 1.91 -0.49 -2.40", "Rh -2.15 -2.81 -2.15", "Rh -3.51 -0.45 -2.15", "Rh -0.80 -0.46 -2.36", "Rh 0.56 -2.82 -2.22", "Rh -2.16 1.90 -2.22", "Rh 3.22 1.86 -2.15", "Rh 3.21 -2.78 -2.13", "Rh -0.81 4.17 -2.13"]}}, "lone_adatom": {"binding_against_the_free_atom_eV": {"PBEsol": 5.85, "r²SCAN+rVV10": 5.16, "RPBE": 4.45}, "in_PBEsol": {"each_atom's_nearest_in_the_slab_ang": ["Rh 2.41, Rh 2.41, Rh 2.41"], "heights_over_the_clean_slab's_highest_atom_but_H_ang": [1.8], "largest_move_of_a_slab_atom_but_H_ang": 0.14, "bader_charge_e": -0.11, "atoms'_Hirshfeld_moments_muB": [0.0], "moment_of_the_cell_muB": 0.0, "work_function_eV": 4.94}}, "free_atom's_unpaired_electrons": {"PBEsol": 3.0, "r²SCAN+rVV10": 3.0, "RPBE": 3.0}, "bulk_metal_cohesive_energy_eV": {"PBEsol": 8.38, "r²SCAN+rVV10": 7.58, "RPBE": 6.53}, "clean_slab_in_PBEsol": {"work_function_eV": 5.29}, "other_runs": "Those of the lone adatom, the clean slab and the other references are in this pair's record of two atoms, and each smaller cluster's in its own.", "notes_on_the_results": {"doubts": ["With 6 Ir a learned potential gave a lower structure that came too near its periodic image, such as an endless chain, so a larger cell may hold a lower and longer shape.", "The program questioned the state or energy of the flat cluster of 5 in r²SCAN+rVV10 (lower_energy_magnetic_state), the flat cluster in r²SCAN+rVV10 (unconfirmed_state) and the heaped cluster in r²SCAN+rVV10 (lower_energy_magnetic_state).", "The clean slab is magnetic in r²SCAN+rVV10, which may be an artefact, and the energies there include whatever of that magnetism the metal quenches."]}, "run_times": ["search for a cluster's structures on the learned potential PET-MAD-S v1.6.0 (70 atoms): 349 s on 8 vCPUs (AMD EPYC).", "search for a cluster's structures on the learned potential PET-OMat-S v1.0.0 (70 atoms): 184 s on 8 vCPUs (AMD EPYC).", "PBEsol points of a first look at a cluster (first steps chosen on PET-MAD-S v1.6.0, corrected to them), in the DFT code, 9 runs (70 atoms): 129 to 248 s each on 8 vCPUs (AMD EPYC, Intel Xeon).", "PBEsol points of a first look at a cluster (first steps chosen on PET-OMat-S v1.0.0, corrected to them), in the DFT code, 8 runs (70 atoms): 190 to 244 s each on 8 vCPUs (AMD EPYC, Intel Xeon).", "PBEsol points that relax a cluster, with the search for lower states (first steps chosen on PET-OMat-S v1.0.0, corrected to them), in the DFT code, 2 runs (70 atoms): 407 to 461 s each on 16 vCPUs (Intel Xeon).", "PBEsol points that relax a cluster, with the search for lower states (first steps chosen on PET-MAD-S v1.6.0, corrected to them), in the DFT code, 2 runs (70 atoms): 406 to 633 s each on 16 vCPUs (Intel Xeon).", "r²SCAN+rVV10 points that relax a cluster, with the search for lower states (first steps chosen on PET-OMat-S v1.0.0, corrected to them), in the DFT code (70 atoms): 4,128 s on 16 vCPUs (AMD EPYC).", "RPBE points that relax a cluster, with the search for lower states (first steps chosen on PET-OMat-S v1.0.0, corrected to them), in the DFT code (70 atoms): 639 s on 16 vCPUs (AMD EPYC).", "PBEsol single points of a cluster lifted off its slab, with the search for lower states, in the DFT code, 2 runs (6 atoms): 39 to 82 s each on 8 vCPUs (AMD EPYC).", "r²SCAN+rVV10 points that relax a cluster, with the search for lower states (first steps chosen on PET-MAD-S v1.6.0, corrected to them), in the DFT code (70 atoms): 955 s on 16 vCPUs (AMD EPYC).", "RPBE points that relax a cluster, with the search for lower states (first steps chosen on PET-MAD-S v1.6.0, corrected to them), in the DFT code (70 atoms): 839 s on 16 vCPUs (AMD EPYC)."]}